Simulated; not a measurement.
{"property": "how strain changes a point defect's energies", "host": "monoclinic ZrO2", "formula": "ZrO2", "defect": "Y on a site of Zr paired with an interstitial F", "symbol": "Y_Zr–F_i", "method": "Plane-wave PAW DFT, in a supercell of 144 sites with one k-point away from Γ, Gaussian smearing of 0.01 eV and no symmetry, at 0 K and without vibrations, dispersion or spin–orbit coupling. Each charge starts from its own lowest site, structure and spin, which a search of many sites, rebonded shapes and random moves had found in r²SCAN and HSE06, without strain and with an older build. HSE06 relaxed the atoms to 0.005 eV/Å without strain, and to 0.01 at each strain of the series. DD-r²SCAN and r²SCAN each moved the atoms again, without strain. Each method has its own lattice and elastic constants, and its cutoff's middle is 510 eV in HSE06, 570 eV in DD-r²SCAN and 570 eV in r²SCAN. DD-r²SCAN is a dielectric-dependent global hybrid on r²SCAN, whose 20.6% of exact exchange is the inverse of r²SCAN's optical permittivity. Each relaxed cell was searched for lower electronic states. A strained one starts from the unstrained structure and magnetic order, so another form may come lower under strain. Dipoles come from the stress less the perfect supercell's, averaged over the defect's own symmetry. Charged formation energies have Kumagai and Oba's correction, with r²SCAN's static permittivity and its slope in the strain. Their dipoles take the band edge's own slope, in place of the program's estimated offset.", "known_error": "Against measurements, and as a share of their mean size, HSE06 missed the volumes of 12 dopants in Si, Ge, GaAs and diamond by 20% on average, the pressure shifts of 16 levels in Si, Ge, GaAs and InP by 19%, and the traceless dipoles of 6 defects in Si and diamond by 26%, with every clear sign right. Most of those levels' shifts are largely the band's own. No other host was checked, and so no oxide or nitride.", "definitions": "Strain and stress are positive in tension. The conventional cell's a lies along x and its b in the plane of x and y, and tensors are listed as xx, yy, zz, yz, xz and xy. The elastic dipole is minus the formation energy's slope in the strain, with the atoms' chemical potentials fixed. The relaxation volume is that energy's slope in the pressure, where 1 Å³ is 6.24 meV/GPa. It's the crystal's change of volume at a fixed number of sites. An atom's listed neighbours are only its nearest, and may leave out bonds that are over about a tenth longer. A charged defect's values depend on where its electrons go, and have the Fermi level tied to the valence band's top unless they name the conduction band. Where a strain splits either edge, dipoles and slopes take its mean, while the series takes the highest valence state and the lowest conduction one. Under biaxial strain the crystal is a film on the named plane with a free face, and under uniaxial stress a bar along the named direction with free sides, both by linear elasticity. The values hold only for the printed form and its copies under the host's symmetry. Any form on an unlike site or along an unlike bond wasn't strained, though it can lie close in energy and have slopes of the other sign.", "notes": ["By the search it can also take the charge 0, at which it wasn't strained."], "host_crystal": {"space_group": "P2_1/c", "a_b_c_Å": {"HSE06": [5.15, 5.197, 5.323], "DD-r²SCAN": [5.135, 5.199, 5.305], "r²SCAN": [5.153, 5.225, 5.33]}, "β_in_HSE06_degrees": 99.6, "volume_per_atom_Å3": {"HSE06": 11.71, "DD-r²SCAN": 11.65, "r²SCAN": 11.8}, "bulk_modulus_GPa": {"HSE06": 203, "DD-r²SCAN": 185, "r²SCAN": 176}, "elastic_constants_in_HSE06_GPa": {"C11": 344, "C12": 177, "C13": 107, "C15": 45, "C22": 393, "C23": 170, "C25": -6, "C33": 293, "C35": 1, "C44": 87, "C46": -10, "C55": 92, "C66": 130}, "band_gap_eV": {"HSE06": 5.3, "DD-r²SCAN": 6.02, "r²SCAN": 4.15}, "gap_under_pressure_meV_per_GPa": {"HSE06": -3.6, "DD-r²SCAN": 1.9, "r²SCAN": 0.8}, "dipole_to_add_per_unit_charge_for_the_conduction_band_in_HSE06_eV": [0.1, 3.7, -3.5, 0.0, -2.1, 0.0]}, "states": [{"charge": -2, "net_spin_μB": 0, "structure_in_HSE06": {"point_group_within_0.1_Å": "1", "in_words": "One F lies between the sites, with 2 Zr at 2.20 to 2.27 Å, 5 O at 2.34 to 2.51 Å and 1 Y at 2.44 Å. One Y has 7 O at 2.20 to 2.42 Å and 1 F at 2.44 Å, and lies 0.15 Å from a site of Zr, which in the perfect crystal has 7 neighbours at a mean 2.15 Å. One O has 2 Zr at 2.00 to 2.09 Å, 1 Y at 2.26 Å and 1 F at 2.34 Å, and lies 0.76 Å from a site of O, which in the perfect crystal has 3 neighbours at a mean 2.08 Å. The host's other largest moves are O by 0.36 Å and O by 0.31 Å.", "nearest_atoms_Å": ["F 1.02 0.33 -0.93", "O 0.20 -0.94 0.85", "Y -1.20 0.65 0.05", "Zr 1.52 -1.81 -0.37", "Zr 1.13 0.21 2.33", "Zr 1.98 0.29 -2.91", "O -0.22 2.50 -0.63", "O -0.46 1.44 2.01", "O -2.00 -0.85 -1.43", "O -2.92 1.86 1.09", "O 2.78 1.83 -1.60", "O -2.53 -0.88 1.32", "O 0.94 -1.45 -2.46", "O -2.49 1.80 -1.65", "O -0.16 -1.06 3.27", "O 3.23 -0.78 -1.34"]}, "Bader_charges_and_volumes_in_HSE06": "F -0.82 e and 10.2 Å³; Y +2.27 e and 11.4 Å³; O -1.33 e and 12.0 Å³; the perfect host's O -1.36 e and 12.7 Å³; the perfect host's Zr +2.73 e and 9.8 Å³", "elastic_dipole_eV": {"HSE06": [13.2, 11.5, 7.9, 0.5, 2.5, 2.8], "DD-r²SCAN": [14.7, 10.2, 12.0, 0.5, 2.6, 2.7], "r²SCAN": [14.1, 9.8, 11.6, 0.5, 2.5, 2.6]}, "relaxation_volume_Å3": {"HSE06": 7.9, "DD-r²SCAN": 10.8, "r²SCAN": 10.9}, "relaxation_volume_with_the_Fermi_level_at_the_conduction_band_Å3": {"HSE06": 9.0, "DD-r²SCAN": 10.2, "r²SCAN": 10.7}, "slopes_of_the_formation_energy": {"meV_per_%_of_biaxial_strain": {"(0 0 1)": {"HSE06": -161, "DD-r²SCAN": -118, "r²SCAN": -113}}, "meV_per_%_of_strain_under_uniaxial_stress": {"[1 0 0]": {"HSE06": -62, "DD-r²SCAN": -85, "r²SCAN": -80}}}}], "agreement_of_the_methods": "Each of the defect's volumes and slopes has 3 methods. Of the 4 that aren't close to zero, they agree on every sign, and their range is a median 27% of the largest size.", "series_in_HSE06": {"hydrostatic_pressure": {"volume_change_%": [-1.5, 0.0, 1.5], "pressure_GPa": [2.91, 0.0, -3.05], "band_gap_eV": [5.294, 5.296, 5.311], "charge_-2": {"change_in_formation_energy_meV": [178, 0, -135], "mean_distance_from_F_to_its_2_nearest_Zr_Å": [2.232, 2.235, 2.236], "mean_distance_from_Y_to_its_7_nearest_O_Å": [2.292, 2.302, 2.312]}}, "biaxial_strain_on_(0 0 1)": {"strain_%": [-2.0, -1.0, 0.0, 1.0, 2.0], "stress_GPa": [-8.19, -4.09, 0.0, 3.97, 7.74], "volume_change_per_unit_strain": 1.05, "band_gap_eV": [5.553, 5.396, 5.296, 5.226, 5.17], "rise_of_the_valence_top_beyond_its_mean_slope_meV": [-42, -12, 0, -10, -36], "charge_-2": {"change_in_formation_energy_meV": [415, 183, 0, -144, -265], "mean_distance_from_F_to_its_2_nearest_Zr_Å": [2.252, 2.239, 2.235, 2.233, 2.232], "mean_distance_from_Y_to_its_7_nearest_O_Å": [2.292, 2.297, 2.302, 2.307, 2.312]}}, "uniaxial_stress_along_[1 0 0]": {"strain_%": [-1.0, 0.0, 1.0], "stress_GPa": [-2.3, 0.0, 2.43], "volume_change_per_unit_strain": 0.47, "band_gap_eV": [5.296, 5.296, 5.285], "charge_-2": {"change_in_formation_energy_meV": [66, 0, -61], "mean_distance_from_F_to_its_2_nearest_Zr_Å": [2.238, 2.235, 2.23], "mean_distance_from_Y_to_its_7_nearest_O_Å": [2.302, 2.302, 2.302]}}}, "run_times": ["HSE06 relaxation and search for lower states of the perfect supercell, in the DFT code (144 atoms): 37 s on one H200.", "HSE06 relaxation and search for lower states, in the DFT code (145 atoms): 34 s on one H100.", "HSE06 relaxations and searches for lower states under strain of the perfect supercell, in the DFT code, 2 runs (144 atoms): 54 to 107 s each on one H100.", "HSE06 relaxations and searches for lower states under strain of the perfect supercell, in the DFT code (144 atoms): 51 s on one H200.", "HSE06 relaxations and searches for lower states under strain, in the DFT code (145 atoms): 212 s on one H100.", "DD-r²SCAN relaxation and search for lower states of the perfect supercell, in the DFT code (144 atoms): 49 s on one H200.", "DD-r²SCAN relaxation and search for lower states, in the DFT code (145 atoms): 47 s on one H100.", "r²SCAN relaxation and search for lower states of the perfect supercell, in the DFT code (144 atoms): 147 s on 8 vCPUs (AMD EPYC).", "r²SCAN relaxation and search for lower states, in the DFT code (145 atoms): 273 s on 8 vCPUs (AMD EPYC 9755)."]}